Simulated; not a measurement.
{"material": "amorphous Si₉₅Sr₅ oxynitride with 13% N", "family": "silicate, aluminate and oxynitride glasses", "design": {"Al": 0, "Mg": 0, "Sr": 5, "La": 0, "Y": 0, "Sc": 0, "Ta": 0, "Ti": 0, "nitrogen": 13}, "nominal_atomic_percent": {"Si": 33.56, "Sr": 1.77, "O": 56.27, "N": 8.41}, "method": "One small cell of this glass, which a learned potential quenched from the melt. r²SCAN in the DFT code relaxed the atoms without spin, in a cell whose volume the potential had set, and HSE06 was run on the result. A gap lies between a cell's highest filled and lowest empty levels at Γ, so tail and defect states count. The formation energy is from the elements' crystals and O₂ and N₂ molecules, with no correction. The quench is many orders of magnitude faster than any real melt's, and the glass has no hydrogen or pores, so a deposited film may be denser or lighter. This composition may crystallise, unmix or lose nitrogen when it is really melted.", "check_against_measurements": "None of these values has been checked against measurements.", "atoms_in_the_cell": {"N": 6, "O": 43, "Si": 25, "Sr": 2}, "shows_crystalline_order": false, "formation_energy_ev_per_atom": -2.662, "r2scan_gap_ev": 3.15, "hse06_gap_ev": 4.079, "relaxation": {"converged": true, "steps": 13, "energy_change_ev": -0.253, "largest_force_left_ev_per_angstrom": 0.052}, "structure_from_the_learned_potential": {"cubic_cell_side_angstrom": 10.281, "positions_angstrom": {"N": [[3.361, 8.0, 9.451], [4.444, 7.523, 1.756], [4.537, 3.839, 8.315], [4.593, 0.309, 2.529], [8.159, 2.245, 5.768], [1.641, 4.057, 8.248]], "O": [[7.437, 10.068, 6.579], [3.376, 6.089, 7.4], [5.923, 1.175, 4.914], [2.24, 9.186, 2.086], [10.153, 9.176, 3.05], [3.661, 8.304, 4.021], [8.527, 9.542, 9.663], [9.708, 3.523, 8.909], [0.56, 10.08, 8.48], [5.161, 4.93, 1.718], [8.394, 4.705, 4.598], [7.767, 4.658, 2.018], [6.428, 6.314, 3.541], [9.476, 5.332, 6.989], [1.847, 4.002, 3.314], [6.845, 0.404, 0.95], [0.894, 3.263, 0.984], [7.809, 8.764, 4.345], [5.3, 6.118, 9.693], [9.768, 2.922, 3.428], [0.635, 5.602, 10.269], [7.815, 7.413, 6.566], [8.889, 6.766, 8.948], [6.036, 2.547, 1.972], [6.08, 1.712, 7.614], [3.58, 0.248, 5.097], [2.982, 4.053, 5.877], [9.078, 6.75, 3.153], [6.08, 8.502, 10.042], [1.141, 7.171, 8.076], [4.817, 1.609, 10.097], [2.941, 8.54, 6.666], [0.193, 3.287, 5.976], [6.912, 5.303, 7.813], [1.389, 1.314, 2.857], [0.289, 8.125, 0.124], [5.504, 8.561, 5.801], [3.974, 2.674, 3.907], [0.231, 0.284, 0.831], [3.83, 5.513, 3.774], [6.618, 3.922, 10.04], [3.421, 1.443, 7.855], [7.909, 8.478, 1.702]], "Si": [[8.704, 8.372, 3.083], [7.9, 5.579, 3.354], [3.969, 8.952, 5.484], [7.138, 8.691, 5.838], [6.43, 3.986, 1.358], [4.716, 2.069, 8.476], [9.101, 3.235, 4.928], [0.064, 4.03, 7.428], [2.774, 7.502, 7.996], [3.833, 8.988, 2.523], [8.225, 6.208, 7.561], [0.746, 4.0, 9.793], [5.818, 4.814, 8.92], [4.739, 7.549, 10.225], [3.164, 4.481, 7.482], [4.98, 6.158, 2.751], [10.141, 9.652, 9.8], [0.874, 2.863, 2.606], [0.18, 6.911, 9.333], [6.918, 1.322, 6.243], [0.924, 10.163, 2.213], [4.555, 1.165, 4.093], [3.211, 4.059, 4.27], [7.328, 9.269, 0.399], [5.489, 1.193, 1.243]], "Sr": [[1.406, 6.696, 2.198], [1.568, 0.89, 6.756]]}}, "structure_relaxed_by_dft": {"cubic_cell_side_angstrom": 10.281, "positions_angstrom": {"N": [[3.24, 7.759, 9.624], [4.463, 7.54, 1.834], [4.547, 3.836, 8.386], [4.613, 0.324, 2.598], [8.204, 2.256, 5.878], [1.618, 4.038, 8.253]], "O": [[7.471, 10.024, 6.616], [3.398, 6.052, 7.457], [5.995, 1.134, 4.96], [2.277, 9.233, 2.055], [10.13, 9.212, 2.979], [3.596, 8.344, 4.091], [8.448, 9.593, 9.643], [9.676, 3.434, 8.853], [0.455, 10.051, 8.376], [5.17, 4.986, 1.706], [8.398, 4.684, 4.627], [7.751, 4.663, 2.063], [6.428, 6.295, 3.603], [9.479, 5.308, 7.012], [1.903, 3.901, 3.344], [6.886, 0.457, 1.052], [0.866, 3.315, 0.984], [7.814, 8.854, 4.295], [5.442, 6.201, 9.687], [9.76, 2.914, 3.431], [0.466, 5.587, 10.134], [7.798, 7.343, 6.414], [8.773, 6.86, 8.819], [6.008, 2.596, 1.998], [6.074, 1.681, 7.65], [3.627, 0.26, 5.2], [3.001, 4.035, 5.919], [9.033, 6.773, 3.189], [5.939, 8.665, 10.102], [1.116, 7.149, 8.023], [4.829, 1.576, 10.133], [3.047, 8.532, 6.809], [0.245, 3.296, 5.939], [6.893, 5.253, 7.753], [1.355, 1.306, 2.792], [0.217, 8.119, 0.012], [5.53, 8.551, 5.756], [4.05, 2.664, 4.013], [0.261, 0.267, 0.737], [3.876, 5.469, 3.822], [6.639, 3.946, 10.052], [3.398, 1.485, 7.899], [7.877, 8.455, 1.668]], "Si": [[8.702, 8.376, 3.044], [7.912, 5.584, 3.398], [3.988, 8.956, 5.564], [7.161, 8.699, 5.786], [6.432, 4.019, 1.364], [4.721, 2.057, 8.511], [9.102, 3.212, 4.953], [0.06, 3.988, 7.401], [2.75, 7.428, 8.056], [3.846, 9.026, 2.611], [8.176, 6.176, 7.46], [0.662, 3.969, 9.759], [5.842, 4.834, 8.926], [4.754, 7.545, 10.277], [3.17, 4.44, 7.528], [5.001, 6.147, 2.816], [10.068, 9.667, 9.719], [0.863, 2.866, 2.608], [0.052, 6.916, 9.209], [6.966, 1.297, 6.314], [0.909, 10.161, 2.145], [4.611, 1.155, 4.184], [3.234, 4.029, 4.318], [7.286, 9.322, 0.428], [5.502, 1.224, 1.288]], "Sr": [[1.85, 6.843, 1.486], [1.55, 0.938, 6.766]]}}, "run_times": ["a learned potential's quench at 7 K/ps in LAMMPS, 4 melts to a run, 4 runs (402 atoms): 3,374 to 3,933 s each on 4 vCPUs (AMD EPYC).", "a learned potential's quench of 6 small cells in LAMMPS (77 atoms): 315 s on 4 vCPUs (AMD EPYC).", "r²SCAN relaxation, 6 runs (76 to 82 atoms): 20 to 42 s each on 16 vCPUs (AMD EPYC, Intel Xeon).", "r²SCAN single point, 6 runs (76 to 82 atoms): 5 to 26 s each on 16 vCPUs (AMD EPYC, Intel Xeon).", "HSE06 single point, 6 runs (76 to 82 atoms): 10 to 16 s each on 16 vCPUs (AMD EPYC, Intel Xeon)."]}